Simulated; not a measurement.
{"material": "P-3m1 Ta₂C(0001) on P6₃mc BeO(0001)A", "family": "metals on semiconductors and insulators", "design": {"substrate": "BeO", "film": "Ta2C", "fit": 1}, "method": "One abrupt interface between two stoichiometric slabs in vacuum, at 0 K, with the film strained to the substrate. Indices are on the axes of each space group's standard setting. Each crystal was relaxed beforehand in r²SCAN+rVV10 in VASP. The learned potential PET-MAD ranked its faces and endings, and with D3 chose the arrangement, and but for magnetic metals and some other magnets set the film's thinning and inner displacements and each slab's far face, which DFT holds as they are. r²SCAN+rVV10 in our DFT code (PAW, 480 eV, dipole correction) relaxed up to 6 Å on each side of the interface, and the same atoms of each slab alone, for up to three pairs of endings. The values are those of the pair with the highest work of separation less the cost of its two cuts, which is the potential's less what the bare slabs gain in DFT. Band edges are those of the unstrained bulk crystals in HSE06, plus any spin–orbit shift from r²SCAN in VASP, lined up by the atoms' potentials in each slab's middle, and followed to the interface along any field there.", "check_against_measurements": {"summary": "The barriers were compared with published measurements on 249 pairs, whatever face was measured and with a pair's two barriers related by its measured gap, and were 0.45 eV off for electrons and 0.53 for holes (root mean square), with the largest misses on wide gaps. Their differences between two substrates under one metal beat predicting none, though for electrons only narrowly without the gaps of over 5 eV, but those between two metals on one substrate didn't: they were 0.44 eV off against 0.38, though 70% of those measured at 0.2 eV or more had the right sign. The works were compared with those of 62 pairs, mostly from liquid drops on ceramics or glass and then raised by 28% (the median by which the solid metals' calculated surface energies exceed their liquids' measured surface tensions), and were 0.76 J/m² too high on average, most of all on nitrides, SiC and diamond, and their differences were worse than predicting none (1.04 against 0.54 J/m²). The dipole is unchecked. Where two metals' barriers were calculated to differ by 0.65 eV or more, the measured difference was typically a third of that, so a ranking of metals is the calculation's, and may not hold in real contacts. The 25 electron barriers that were calculated at 0.6 eV or less, with 1.5 eV or more for holes, were 0.5 eV too low on average. About a fifth of the library was added after this comparison: most of its magnets, ordered alloys and semimetals, every crystal of over 24 atoms, and those with Pr, Nd or a noble gas. Eleven electron barriers with those metals, seven of them Cr's, were then 0.77 eV off, or 0.43 without Cr on BN, which was 2.2 eV too low. Three more were stopped unfinished.", "properties": {"electron barrier": {"bar": "missed, with an error in a change of substrate of 0.63 eV, against a bar of 0.40 and 1.31 for predicting no change", "least_change_taken_as_resolved": "0.65 eV"}, "hole barrier": {"bar": "missed, with an error in a change of substrate of 0.80 eV, against a bar of 0.40 and 1.71 for predicting no change", "least_change_taken_as_resolved": "0.8 eV"}}, "failed": {"a barrier's change between two metals on one substrate": "an error of 0.44 eV, against a bar of 0.40 and 0.38 for predicting no change", "work of separation": "an error in a change of 1.04 J/m², against a bar of 0.45 and 0.54 for predicting no change"}}, "known_limit": "Against measurements of liquid metals on crystals with a gap, this method's works of separation did worse than predicting no change. They are those of ideal, clean faces, and can be many times the measured ones, above all on diamond, SiC and nitrides.", "warnings": ["Nothing tests how far the two crystals would react in time, or whether this interface could be grown. Other faces, endings or oxygen contents can give very different values."], "caution": "Some of these results are doubtful; see the notes after them.", "substrate": {"formula": "BeO", "space_group": "P6_3mc", "lattice_lengths_A": [2.689, 2.689, 4.366], "face": "(0001)A", "cells_in_the_ending": 4, "outer_planes_before_relaxing": "O, Be₄ at 1.7 Å, O₄ at 2.2 Å", "on_the_relaxed_bare_face": "each element's outermost atom lies at a depth of 0.0 Å for O and 1.0 Å for Be", "hse06_gap_eV": 9.59, "r2scan_rvv10_gap_without_spin_orbit_coupling_eV": 8.51, "spin_orbit_coupling_included": false, "bare_ionisation_energy_eV": 9.86, "bare_electron_affinity_eV": 0.26}, "film": {"formula": "Ta2C", "space_group": "P-3m1", "lattice_lengths_A": [3.103, 3.103, 4.935], "face": "(0001)", "cells_in_the_ending": 1, "outer_planes_before_relaxing": "Ta, C at 1.3 Å, Ta at 2.5 Å", "on_the_relaxed_bare_face": "each element's outermost atom lies at a depth of 0.0 Å for Ta and 1.2 Å for C", "note": "The lattice lengths are the unstrained crystal's, and the bare levels the strained film's.", "bare_work_function_eV": 5.05}, "fit": "3 cells of Ta₂C(0001) on 4 of BeO(0001)A, with [01-10] along [11-20], in 25.0 Å² and 99 atoms; the film is strained by +0.1% and +0.1% in the plane and +0.1% along its normal", "values": {"electron_barrier_eV": 4.17, "hole_barrier_eV": 5.43, "work_of_separation_J_per_m2": 2.88, "shortest_distance_across_A": 2.13, "interface_dipole_eV": 0.62}, "standard_errors": {"electron_barrier_eV": 0.06, "hole_barrier_eV": 0.06, "interface_dipole_eV": 0.06}, "definitions": {"electron_barrier_eV": "The substrate's conduction edge less the Fermi level.", "hole_barrier_eV": "The Fermi level less the substrate's valence edge.", "work_of_separation_J_per_m2": "The energy to part the interface into two relaxed slabs, with the film still strained.", "shortest_distance_across_A": "The shortest distance between an atom of the substrate and one of the film.", "interface_dipole_eV": "How far joining raises the film's levels against the substrate's, from where a common vacuum level puts them.", "standard_errors": "Rough allowances for tied endings, a field in a slab, charge in r²SCAN's bands or a semimetal's gap on the k-mesh. They aren't statistical, and leave out the method's own error."}, "search": ["the learned potential PET-MAD, with D3's dispersion, relaxed 32 placings of 2 pairs of endings, and has a work of separation of 3.26 J/m² for this one", "BeO(0001)A is made neutral by a partly filled outer plane, and ends, before relaxing and in 4 cells of its face, in O, Be₄ at 1.7 Å, O₄ at 2.2 Å", "Ta₂C ends, before relaxing and in one cell of its face, in Ta, C at 1.3 Å, Ta at 2.5 Å"], "other_endings": ["in the same DFT with BeO ending in Be₃, O₄ at 0.5 Å, Be₄ at 2.2 Å, O₄ at 2.7 Å, which ranks 1.23 J/m² behind: electron barrier 5.07 eV, hole barrier 4.52 eV, dipole +2.16 eV and work of separation 1.19 J/m², with a bare ionisation energy of 7.41 eV for BeO and Ta–O nearest across (its joined cell's furthest atom, of Ta, moved 0.18 Å; less sure, for a field in a slab and states deep in a bare slab's gap)"], "bonding": "shortest distance across 2.13 Å (Ta–O, the film's atom first); contacts within 1.17 times their covalent radii and 0.7 Å of both atoms' shortest: Ta–O 12.0 per nm² at 2.13–2.14 Å", "structure": {"cell_A": [[5.377, 0.0, 0.0], [-2.689, 4.657, 0.0], [0.0, 0.0, 46.08]], "symbols": "O O O Be Be Be Be O O O O Be Be Be Be O O O O Be Be Be Be O O O O Be Be Be Be O O O O Be Be Be Be O O O O Be Be Be Be O O O O Be Be Be Be O O O O Be Be Be Be O O O O Be Be Be Be O Ta C Ta Ta C Ta Ta C Ta Ta C Ta Ta C Ta Ta C Ta Ta C Ta Ta C Ta Ta C Ta", "substrate_atoms": 72, "positions_from_the_learned_potential_A": [[2.69, 3.11, 6.51], [1.34, 0.78, 6.52], [-0.0, 3.11, 6.52], [1.34, 3.61, 7.03], [2.45, 1.69, 7.03], [-1.35, 3.88, 6.92], [0.24, 1.69, 7.04], [1.34, 3.9, 8.61], [2.7, 1.55, 8.61], [-1.34, 3.88, 8.66], [-0.01, 1.55, 8.61], [4.03, 0.78, 9.17], [2.72, 3.12, 9.17], [1.34, 0.74, 9.17], [-0.03, 3.12, 9.17], [4.03, 0.78, 10.8], [2.69, 3.1, 10.8], [1.34, 0.78, 10.8], [-0.0, 3.1, 10.8], [1.34, 3.88, 11.34], [2.69, 1.55, 11.34], [-1.34, 3.88, 11.34], [-0.0, 1.55, 11.34], [1.34, 3.88, 12.99], [2.69, 1.55, 12.99], [-1.34, 3.88, 12.99], [-0.0, 1.55, 12.99], [4.03, 0.78, 13.52], [2.69, 3.1, 13.52], [1.34, 0.78, 13.52], [-0.0, 3.1, 13.52], [4.03, 0.78, 15.17], [2.69, 3.1, 15.17], [1.34, 0.78, 15.17], [-0.0, 3.1, 15.17], [1.34, 3.88, 15.7], [2.69, 1.55, 15.7], [-1.34, 3.88, 15.7], [-0.0, 1.55, 15.7], [1.34, 3.88, 17.35], [2.69, 1.55, 17.35], [-1.34, 3.88, 17.35], [-0.0, 1.55, 17.35], [4.03, 0.78, 17.89], [2.69, 3.1, 17.89], [1.34, 0.78, 17.89], [-0.0, 3.1, 17.89], [4.03, 0.78, 19.54], [2.69, 3.1, 19.54], [1.34, 0.78, 19.54], [-0.0, 3.1, 19.54], [1.34, 3.88, 20.07], [2.69, 1.55, 20.07], [-1.34, 3.88, 20.07], [-0.0, 1.55, 20.07], [1.34, 3.88, 21.74], [2.69, 1.55, 21.74], [-1.34, 3.88, 21.74], [-0.0, 1.55, 21.75], [4.03, 0.78, 22.24], [2.69, 3.1, 22.23], [1.34, 0.77, 22.24], [0.0, 3.1, 22.24], [4.02, 0.78, 23.93], [2.69, 3.1, 23.93], [1.35, 0.76, 23.93], [0.01, 3.11, 23.93], [1.35, 3.9, 24.43], [2.66, 1.55, 24.44], [-1.33, 3.86, 24.44], [-0.0, 1.55, 24.44], [-0.01, 1.54, 26.02], [-0.0, 1.56, 39.57], [1.79, 1.56, 38.3], [0.89, 0.0, 37.06], [-0.01, 1.56, 34.64], [1.79, 1.56, 33.39], [0.89, 0.0, 32.14], [-0.01, 1.55, 29.74], [1.77, 1.55, 28.48], [0.87, 0.03, 27.24], [2.68, 3.11, 39.57], [-0.9, 3.11, 38.3], [3.58, 1.56, 37.06], [2.68, 3.11, 34.64], [-0.9, 3.11, 33.39], [3.58, 1.56, 32.14], [2.68, 3.1, 29.69], [-0.9, 3.09, 28.48], [3.62, 1.55, 27.24], [2.68, 0.0, 39.57], [4.48, 0.0, 38.3], [0.89, 3.11, 37.06], [2.68, 0.0, 34.64], [4.47, 0.0, 33.39], [0.89, 3.11, 32.14], [-0.01, 4.65, 29.69], [4.48, 0.01, 28.48], [0.87, 3.06, 27.24]], "relaxed_positions_A": [[2.69, 3.11, 6.51], [1.34, 0.78, 6.52], [-0.0, 3.11, 6.52], [1.34, 3.61, 7.03], [2.45, 1.69, 7.03], [-1.35, 3.88, 6.92], [0.24, 1.69, 7.04], [1.34, 3.9, 8.61], [2.7, 1.55, 8.61], [-1.34, 3.88, 8.66], [-0.01, 1.55, 8.61], [4.03, 0.78, 9.17], [2.72, 3.12, 9.17], [1.34, 0.74, 9.17], [-0.03, 3.12, 9.17], [4.03, 0.78, 10.8], [2.69, 3.1, 10.8], [1.34, 0.78, 10.8], [0.0, 3.1, 10.8], [1.34, 3.88, 11.34], [2.69, 1.55, 11.34], [-1.34, 3.88, 11.34], [0.0, 1.55, 11.34], [1.34, 3.88, 12.99], [2.69, 1.55, 12.99], [-1.34, 3.88, 12.99], [0.0, 1.55, 12.99], [4.03, 0.78, 13.52], [2.69, 3.1, 13.52], [1.34, 0.78, 13.52], [0.0, 3.1, 13.52], [4.03, 0.78, 15.17], [2.69, 3.1, 15.17], [1.34, 0.78, 15.17], [0.0, 3.1, 15.17], [1.34, 3.88, 15.7], [2.69, 1.55, 15.7], [-1.34, 3.88, 15.7], [0.0, 1.55, 15.7], [1.34, 3.88, 17.35], [2.69, 1.55, 17.35], [-1.34, 3.88, 17.35], [0.0, 1.55, 17.35], [4.03, 0.78, 17.89], [2.69, 3.1, 17.89], [1.34, 0.78, 17.89], [0.0, 3.1, 17.89], [4.03, 0.78, 19.54], [2.69, 3.1, 19.54], [1.34, 0.78, 19.54], [0.0, 3.1, 19.54], [1.34, 3.88, 20.07], [2.69, 1.55, 20.07], [-1.34, 3.88, 20.07], [0.0, 1.55, 20.07], [1.35, 3.88, 21.72], [2.69, 1.55, 21.71], [-1.34, 3.88, 21.72], [0.0, 1.55, 21.72], [4.03, 0.78, 22.25], [2.69, 3.11, 22.25], [1.35, 0.77, 22.25], [0.0, 3.11, 22.25], [4.02, 0.78, 23.9], [2.69, 3.11, 23.9], [1.35, 0.77, 23.9], [0.01, 3.11, 23.91], [1.36, 3.91, 24.44], [2.67, 1.55, 24.45], [-1.32, 3.87, 24.45], [-0.0, 1.55, 24.42], [-0.01, 1.54, 26.0], [-0.01, 1.53, 39.56], [1.78, 1.53, 38.29], [0.89, -0.02, 37.05], [-0.01, 1.53, 34.64], [1.78, 1.53, 33.38], [0.88, -0.02, 32.13], [-0.01, 1.54, 29.71], [1.77, 1.53, 28.46], [0.86, 0.01, 27.22], [2.68, 3.09, 39.56], [-0.91, 3.09, 38.29], [3.58, 1.53, 37.05], [2.68, 3.08, 34.64], [-0.91, 3.09, 33.38], [3.57, 1.53, 32.13], [2.67, 3.08, 29.67], [-0.91, 3.07, 28.46], [3.61, 1.53, 27.22], [2.68, -0.02, 39.56], [4.47, -0.02, 38.29], [0.89, 3.09, 37.05], [2.68, -0.02, 34.64], [4.47, -0.02, 33.38], [0.88, 3.08, 32.13], [-0.01, 4.64, 29.67], [4.48, -0.0, 28.46], [0.86, 3.06, 27.21]], "largest_force_eV_per_A": 0.041}, "notes_on_the_results": {"warnings": ["The slab of BeO carries a field, by which its levels are put 0.37 eV higher at the interface than in its middle. The values are less sure for that.", "Alone, the slab of BeO has states deep in its gap, as a face that isn't fully reconstructed does. Its bare levels, the dipole and the work may therefore be far from a real surface's, and so may the line-up where the crystals hardly bond.", "Alone, the slab of BeO has rearranged, moving an atom of O by 1.6 Å. Its bare levels are that slab's, and the work is measured against it."]}, "run_times": ["structure search with the learned potential PET-MAD and D3 (99 atoms): 258 s on 16 vCPUs (AMD EPYC).", "r²SCAN+rVV10 potentials and edges of a bulk crystal in our DFT code (4 atoms): 3 s on 16 vCPUs (AMD EPYC).", "HSE06 band edges of a bulk crystal in our DFT code (4 atoms): 4 s on 16 vCPUs (AMD EPYC).", "r²SCAN+rVV10 relaxation of a slab in our DFT code, 4 runs (27 to 99 atoms): 45 to 151 s each on 16 vCPUs (AMD EPYC, Intel Xeon).", "r²SCAN+rVV10 single point of a slab in our DFT code, 5 runs (27 to 99 atoms): 27 to 148 s each on 16 vCPUs (AMD EPYC).", "r²SCAN+rVV10 relaxation of a slab in our DFT code (99 atoms): 1,342 s on 16 vCPUs (AMD EPYC)."]}